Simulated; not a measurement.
{"series": "Paramagnetic pairs with Al on a site of Si in silicon, at the charge +1", "what_changes": "its partner (a small v is a vacancy)", "about": "These values are gathered from the members' own records, and the series may have further members that aren't given here. A pair of members is compared in the methods that have both. The methods disagree on it if two put it in opposite orders, each by more than any stated margin, and it's otherwise too close to tell if one is within that margin. Signs are counted likewise. A percentage is null where the mean size is within the margin. Agreement between methods doesn't show that they're right.", "quantities": [{"quantity": "the principal hyperfine coupling of ²⁹Si, for the shell and along the axis where it's largest in HSE06, in MHz", "methods_and_checks": ["These are calculated by DFT in VASP, in HSE06, a dielectric-dependent PBE0, r²SCAN and PBEsol, all at HSE06's static structure, with no spin–orbit coupling. Even in the hybrids, a small isotropic part can be off by tens of per cent or more for that reason, as each record's tests on radicals show. Each cell has one k-point. For the same spin density a coupling goes as 1/S. Against measured couplings, HSE06's median error in size was 7% for nuclei other than transition-metal guests' own, which passed our check, and 39% for those, which missed it: d³ and d⁵ ions were too small, and the d⁷ and d⁸ ions of Co, Ni and Cu too large."], "members": [{"member": "Au_Si, S = 1/2", "note": "its own record has a further note. The energy changes little in HSE06 as the spin is shared otherwise among its atoms, so a real centre may share it otherwise, or show an average.", "HSE06": -82.3, "DD-PBE0": -68.8, "r²SCAN": -80.6, "PBEsol": -58.9}, {"member": "Cr_i, S = 2", "HSE06": 12.7, "DD-PBE0": 10.2, "r²SCAN": 11.7, "PBEsol": 8.56}, {"member": "Fe_i, S = 2", "note": "In PBEsol this coupling differs between the one k-point and a mesh by 15% of the larger.", "HSE06": -17.2, "DD-PBE0": -15.3, "r²SCAN": -17.5, "PBEsol": -12.2}], "agreement": {"margin": 1.0, "all methods": {"on_each_member's_sign": {"agree": 3, "disagree": 0}, "on_each_pair's_order": {"agree": 3, "disagree": 0}}, "DD-PBE0 against HSE06": {"on_each_member's_sign": {"agree": 3, "disagree": 0}, "on_each_pair's_order": {"agree": 3, "disagree": 0}, "mean_difference": 4.3, "mean_absolute_difference_as_percent_of_the_mean_size": 16.0, "mean_absolute_difference_in_changes_between_members_as_percent_of_their_mean_size": 16.8}, "r²SCAN against HSE06": {"on_each_member's_sign": {"agree": 3, "disagree": 0}, "on_each_pair's_order": {"agree": 3, "disagree": 0}, "mean_difference": 0.133, "mean_absolute_difference_as_percent_of_the_mean_size": 2.7, "mean_absolute_difference_in_changes_between_members_as_percent_of_their_mean_size": 2.8}, "PBEsol against HSE06": {"on_each_member's_sign": {"agree": 3, "disagree": 0}, "on_each_pair's_order": {"agree": 3, "disagree": 0}, "mean_difference": 8.09, "mean_absolute_difference_as_percent_of_the_mean_size": 29.0, "mean_absolute_difference_in_changes_between_members_as_percent_of_their_mean_size": 29.0}}}]}